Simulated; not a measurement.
{"material": "I4/mmm NbPd₃(001) on F-43m GaAs(110)", "family": "metals on semiconductors and insulators", "design": {"substrate": "GaAs", "film": "NbPd3", "fit": 1}, "method": "One abrupt interface between two stoichiometric slabs in vacuum, at 0 K, with the film strained to the substrate. Indices are on the axes of each space group's standard setting. Each crystal was relaxed beforehand in r²SCAN+rVV10 in VASP. The learned potential PET-MAD ranked its faces and endings, and with D3 chose the arrangement, and but for magnetic metals and some other magnets set the film's thinning and inner displacements and each slab's far face, which DFT holds as they are. r²SCAN+rVV10 in our DFT code (PAW, 480 eV, dipole correction) relaxed up to 6 Å on each side of the interface, and the same atoms of each slab alone, for up to three pairs of endings. The values are those of the pair with the highest work of separation less the cost of its two cuts, which is the potential's less what the bare slabs gain in DFT. Band edges are those of the unstrained bulk crystals in HSE06, plus any spin–orbit shift from r²SCAN in VASP, lined up by the atoms' potentials in each slab's middle, and followed to the interface along any field there.", "check_against_measurements": {"summary": "The barriers were compared with published measurements on 249 pairs, whatever face was measured and with a pair's two barriers related by its measured gap, and were 0.45 eV off for electrons and 0.53 for holes (root mean square), with the largest misses on wide gaps. Their differences between two substrates under one metal beat predicting none, though for electrons only narrowly without the gaps of over 5 eV, but those between two metals on one substrate didn't: they were 0.44 eV off against 0.38, though 70% of those measured at 0.2 eV or more had the right sign. The works were compared with those of 62 pairs, mostly from liquid drops on ceramics or glass and then raised by 28% (the median by which the solid metals' calculated surface energies exceed their liquids' measured surface tensions), and were 0.76 J/m² too high on average, most of all on nitrides, SiC and diamond, and their differences were worse than predicting none (1.04 against 0.54 J/m²). The dipole is unchecked. Where two metals' barriers were calculated to differ by 0.65 eV or more, the measured difference was typically a third of that, so a ranking of metals is the calculation's, and may not hold in real contacts. The 25 electron barriers that were calculated at 0.6 eV or less, with 1.5 eV or more for holes, were 0.5 eV too low on average. About a fifth of the library was added after this comparison: most of its magnets, ordered alloys and semimetals, every crystal of over 24 atoms, and those with Pr, Nd or a noble gas. Eleven electron barriers with those metals, seven of them Cr's, were then 0.77 eV off, or 0.43 without Cr on BN, which was 2.2 eV too low. Three more were stopped unfinished.", "properties": {"electron barrier": {"bar": "missed, with an error in a change of substrate of 0.63 eV, against a bar of 0.40 and 1.31 for predicting no change", "least_change_taken_as_resolved": "0.65 eV"}, "hole barrier": {"bar": "missed, with an error in a change of substrate of 0.80 eV, against a bar of 0.40 and 1.71 for predicting no change", "least_change_taken_as_resolved": "0.8 eV"}}, "failed": {"a barrier's change between two metals on one substrate": "an error of 0.44 eV, against a bar of 0.40 and 0.38 for predicting no change", "work of separation": "an error in a change of 1.04 J/m², against a bar of 0.45 and 0.54 for predicting no change"}}, "known_limit": "Against measurements of liquid metals on crystals with a gap, this method's works of separation did worse than predicting no change. They are those of ideal, clean faces, and can be many times the measured ones, above all on diamond, SiC and nitrides. Our DFT code often warns that a k-mesh, which is shifted off Γ, lacks the crystal's symmetry. For 107 bulk crystals with that warning, the HSE06 gaps were within 0.1 eV of VASP's. Its effect on the slabs is untested.", "warnings": ["Nothing tests how far the two crystals would react in time, or whether this interface could be grown. Other faces, endings or oxygen contents can give very different values."], "substrate": {"formula": "GaAs", "space_group": "F-43m", "lattice_lengths_A": [5.65, 5.65, 5.65], "face": "(110)", "cells_in_the_ending": 1, "outer_planes_before_relaxing": "GaAs, GaAs at 2.0 Å", "on_the_relaxed_bare_face": "each element's outermost atom lies at a depth of 0.0 Å for As and 0.7 Å for Ga", "hse06_gap_eV": 1.31, "r2scan_rvv10_gap_without_spin_orbit_coupling_eV": 1.02, "spin_orbit_coupling_included": true, "bare_ionisation_energy_eV": 5.17, "bare_electron_affinity_eV": 3.86}, "film": {"formula": "NbPd3", "space_group": "I4/mmm", "lattice_lengths_A": [3.896, 3.896, 7.995], "face": "(001)", "cells_in_the_ending": 1, "outer_planes_before_relaxing": "NbPd, Pd₂ at 2.0 Å", "on_the_relaxed_bare_face": "each element's outermost atom lies at a depth of 0.0 Å for Pd and 0.1 Å for Nb", "note": "The lattice lengths are the unstrained crystal's, and the bare levels the strained film's.", "bare_work_function_eV": 4.82}, "fit": "3 cells of NbPd₃(001) on 2 of GaAs(110), with [100] along [1-10], in 45.1 Å² and 84 atoms; the film is strained by +2.5% and −3.3% in the plane and +0.8% along its normal", "values": {"electron_barrier_eV": 0.45, "hole_barrier_eV": 0.86, "work_of_separation_J_per_m2": 2.52, "shortest_distance_across_A": 2.38, "interface_dipole_eV": 0.51}, "standard_errors": {}, "definitions": {"electron_barrier_eV": "The substrate's conduction edge less the Fermi level.", "hole_barrier_eV": "The Fermi level less the substrate's valence edge.", "work_of_separation_J_per_m2": "The energy to part the interface into two relaxed slabs, with the film still strained.", "shortest_distance_across_A": "The shortest distance between an atom of the substrate and one of the film.", "interface_dipole_eV": "How far joining raises the film's levels against the substrate's, from where a common vacuum level puts them."}, "search": ["the learned potential PET-MAD, with D3's dispersion, relaxed 32 placings of 2 pairs of endings, and has a work of separation of 2.54 J/m² for this one", "GaAs ends, before relaxing and in one cell of its face, in GaAs, GaAs at 2.0 Å", "NbPd₃ ends, before relaxing and in one cell of its face, in NbPd, Pd₂ at 2.0 Å"], "other_endings": ["in the same DFT with NbPd₃ ending in Pd₂, NbPd at 2.0 Å, which ranks 0.68 J/m² behind: electron barrier 0.80 eV, hole barrier 0.50 eV, dipole −0.27 eV and work of separation 1.83 J/m², with a bare work function of 4.40 eV for NbPd₃ and Pd–Ga nearest across (its joined cell's furthest atom, of As, moved 0.25 Å)"], "bonding": "shortest distance across 2.38 Å (Pd–Ga, the film's atom first); contacts within 1.17 times their covalent radii and 0.7 Å of both atoms' shortest: Pd–Ga 6.6 per nm² at 2.38–2.56 Å, Nb–As 6.6 per nm² at 2.49–2.91 Å, Pd–As 8.9 per nm² at 2.58–2.81 Å, Nb–Ga 8.9 per nm² at 2.79–3.03 Å", "structure": {"cell_A": [[3.995, 0.0, 0.0], [0.0, 11.299, 0.0], [0.0, 0.0, 48.0]], "symbols": "Ga As Ga As Ga As Ga As Ga As Ga As Ga As Ga As Ga As Ga As Ga As Ga As Ga As Ga As Ga As Ga As Ga As Ga As Ga As Ga As Ga As Ga As Ga As Ga As Pd Pd Nb Pd Pd Pd Nb Pd Pd Pd Nb Pd Pd Pd Nb Pd Pd Pd Nb Pd Pd Pd Nb Pd Pd Pd Nb Pd Pd Pd Nb Pd Pd Pd Nb Pd", "substrate_atoms": 48, "positions_from_the_learned_potential_A": [[1.99, 2.42, 7.53], [3.99, 1.23, 6.86], [3.99, 0.01, 9.02], [1.99, 4.25, 9.12], [2.0, 2.81, 11.11], [3.99, 1.39, 11.08], [0.0, 0.0, 13.1], [2.0, 4.24, 13.1], [2.0, 2.82, 15.09], [0.0, 1.41, 15.09], [0.0, 0.0, 17.09], [2.0, 4.24, 17.09], [2.0, 2.82, 19.09], [0.0, 1.41, 19.09], [0.0, 0.0, 21.09], [2.0, 4.24, 21.09], [2.0, 2.82, 23.08], [0.0, 1.41, 23.08], [3.99, 0.09, 25.11], [2.0, 4.17, 25.13], [2.0, 2.86, 27.22], [0.0, 1.4, 27.22], [0.0, 11.16, 29.19], [2.0, 4.38, 29.32], [1.99, 8.07, 7.53], [3.99, 6.88, 6.86], [3.99, 5.66, 9.02], [1.99, 9.9, 9.12], [2.0, 8.46, 11.11], [3.99, 7.04, 11.08], [0.0, 5.65, 13.1], [2.0, 9.89, 13.1], [2.0, 8.47, 15.09], [0.0, 7.06, 15.09], [0.0, 5.65, 17.09], [2.0, 9.89, 17.09], [2.0, 8.47, 19.09], [0.0, 7.06, 19.09], [0.0, 5.65, 21.09], [2.0, 9.89, 21.09], [2.0, 8.47, 23.08], [0.0, 7.06, 23.08], [0.0, 5.55, 25.0], [2.0, 9.98, 25.05], [2.0, 8.41, 26.86], [0.01, 7.03, 26.9], [0.0, 6.41, 29.22], [1.99, 9.38, 29.11], [0.01, 6.57, 41.14], [2.01, 4.69, 41.13], [2.01, 6.58, 39.27], [0.01, 4.69, 39.25], [2.01, 4.69, 37.24], [0.01, 6.57, 37.22], [0.01, 4.72, 35.23], [2.01, 6.58, 35.18], [0.01, 6.57, 33.13], [2.01, 4.7, 33.15], [2.0, 6.54, 31.21], [0.0, 4.5, 30.9], [0.01, 2.81, 41.14], [2.01, 0.92, 41.13], [2.01, 2.81, 39.27], [0.01, 0.92, 39.25], [2.01, 0.92, 37.24], [0.01, 2.81, 37.22], [0.01, 0.92, 35.27], [2.01, 2.85, 35.25], [0.01, 2.86, 33.27], [2.01, 0.93, 33.36], [2.0, 2.7, 31.34], [0.0, 0.97, 31.34], [0.01, 10.34, 41.14], [2.01, 8.46, 41.13], [2.01, 10.34, 39.27], [0.01, 8.46, 39.25], [2.01, 8.46, 37.24], [0.01, 10.34, 37.22], [0.01, 8.43, 35.21], [2.01, 10.29, 35.24], [0.01, 10.28, 33.23], [2.01, 8.45, 33.11], [2.0, 10.48, 31.33], [0.01, 8.37, 30.75]], "relaxed_positions_A": [[1.99, 2.42, 7.53], [3.99, 1.23, 6.86], [3.99, 0.01, 9.02], [1.99, 4.25, 9.12], [2.0, 2.81, 11.11], [3.99, 1.39, 11.08], [0.0, 0.0, 13.1], [2.0, 4.24, 13.1], [2.0, 2.82, 15.09], [0.0, 1.41, 15.09], [0.0, 0.0, 17.09], [2.0, 4.24, 17.09], [2.0, 2.82, 19.09], [0.0, 1.41, 19.09], [0.0, 0.0, 21.09], [2.0, 4.24, 21.09], [2.0, 2.82, 23.08], [0.0, 1.41, 23.08], [4.0, 0.09, 25.12], [2.0, 4.16, 25.13], [2.0, 2.88, 27.26], [0.0, 1.41, 27.21], [0.0, 11.2, 29.17], [2.0, 4.32, 29.37], [1.99, 8.07, 7.53], [3.99, 6.88, 6.86], [3.99, 5.66, 9.02], [1.99, 9.9, 9.12], [2.0, 8.46, 11.11], [3.99, 7.04, 11.08], [0.0, 5.65, 13.1], [2.0, 9.89, 13.1], [2.0, 8.47, 15.09], [0.0, 7.06, 15.09], [0.0, 5.65, 17.09], [2.0, 9.89, 17.09], [2.0, 8.47, 19.09], [0.0, 7.06, 19.09], [0.0, 5.65, 21.09], [2.0, 9.89, 21.09], [2.0, 8.47, 23.08], [0.0, 7.06, 23.08], [0.0, 5.55, 25.01], [2.0, 9.97, 25.04], [2.0, 8.4, 26.87], [0.0, 7.02, 26.93], [0.0, 6.42, 29.26], [2.0, 9.36, 29.13], [0.01, 6.57, 41.14], [2.0, 4.68, 41.13], [2.01, 6.57, 39.27], [0.0, 4.68, 39.25], [2.0, 4.68, 37.24], [0.01, 6.56, 37.22], [0.01, 4.71, 35.23], [2.0, 6.57, 35.19], [0.01, 6.56, 33.16], [2.0, 4.69, 33.15], [2.0, 6.58, 31.2], [0.01, 4.54, 30.99], [0.01, 2.8, 41.14], [2.0, 0.92, 41.13], [2.01, 2.8, 39.27], [0.0, 0.92, 39.25], [2.0, 0.91, 37.24], [0.01, 2.8, 37.22], [0.01, 0.9, 35.29], [2.0, 2.85, 35.26], [0.01, 2.83, 33.29], [2.0, 0.91, 33.39], [2.0, 2.67, 31.37], [0.01, 0.98, 31.29], [0.01, 10.33, 41.14], [2.0, 8.45, 41.13], [2.01, 10.33, 39.27], [0.0, 8.45, 39.25], [2.0, 8.45, 37.24], [0.01, 10.33, 37.22], [0.01, 8.42, 35.22], [2.0, 10.27, 35.25], [0.01, 10.29, 33.23], [2.0, 8.45, 33.12], [2.0, 10.52, 31.34], [0.01, 8.39, 30.84]], "largest_force_eV_per_A": 0.049}, "run_times": ["structure search with the learned potential PET-MAD and D3 (84 atoms): 147 s on 16 vCPUs (AMD EPYC).", "r²SCAN+rVV10 potentials and edges of a bulk crystal in our DFT code (2 atoms): 9 s on 16 vCPUs (Intel Xeon).", "HSE06 band edges of a bulk crystal in our DFT code (2 atoms): 11 s on 16 vCPUs (Intel Xeon).", "r²SCAN+rVV10 relaxation of a slab in our DFT code, 5 runs (36 to 84 atoms): 26 to 823 s each on 16 vCPUs (Intel Xeon).", "r²SCAN+rVV10 single point of a slab in our DFT code, 5 runs (36 to 84 atoms): 18 to 436 s each on 16 vCPUs (AMD EPYC, Intel Xeon)."]}